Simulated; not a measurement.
{"property": "nucleation of a metal on a surface: a small cluster, flat against heaped", "metal": "Bi", "atoms": 2, "substrate": "bare tetragonal W₂N(001), of the β-Mo₂N type", "series": ["Bi clusters on bare tetragonal W₂N(001), of the β-Mo₂N type, by the number of atoms", "Clusters of 2 atoms on bare tetragonal W₂N(001), of the β-Mo₂N type, by the metal", "Clusters of 2 Bi atoms, by the substrate"], "slab": "The slab was cut from the bulk crystal, with 4 atomic layers. The lowest 2 are held at the bulk's places. Its cell has 96 atoms. This ordered crystal is a model of the cubic phase, whose N atoms are disordered. So a structure in which the slab's atoms have moved far can count some of that gain as binding.", "method": "Plane-wave PAW DFT, with a dipole correction, a 3×3 k-mesh and 0.15 eV of Gaussian smearing, from which the energies are extrapolated to none. PBEsol (cutoff 510 eV) chose the structures. r²SCAN+rVV10 (510 eV) and RPBE (510 eV) relaxed those again wherever they give a value, with no wider search. All are on r²SCAN+rVV10's lattice. In the DFT code each final energy had a search for lower electronic states with collinear spins, which doesn't try every magnetic order. There is no spin–orbit, zero-point or thermal term, and no vibrations were calculated. The free atom is in each method's lowest state, which needn't be the real atom's.", "search": "The learned potentials PET-MAD-S v1.6.0 and PET-OMat-S v1.0.0 (with D3) and a third one relaxed 366 random, grown and altered starts, and any that split or came within 4.3 Å of its periodic image was dropped. PBEsol at 450 eV on a 2×2 k-mesh shifted off Γ began to relax 8 of their low structures, and went on with 7, of which 1 had the full settings. A potential also chose some of the relaxations' steps, but every structure here ends on DFT's own forces (at most 0.06 eV/Å, or 0.08 in the other relaxed methods).", "definitions": "A cluster is heaped if an atom sits on top of others, or stands over 1.2 Å above one and clearly further from the slab, so an upright one counts. Any other is called flat, and can be tilted, puckered or even three-dimensional. Either may be a saddle. One under which a bond of the slab has parted counts apart, as reacted. Reactions, alloying and defects weren't searched for. But for their difference, the energies are of the lower of flat and heaped, and a positive binding is a gain.", "known_errors": "This method missed our own marks against measurements. In r²SCAN+rVV10, dimers' binding on metals had a median error of 47% (0.09 eV; always guessing the measured median gives 34%), too strong in 6 of 14, with the right sign in 10 of 11 changes over 0.1 eV. Lone atoms' binding, nearly all on metals, had a median error of 26% (0.53 eV; always guessing the measured median gives 15%), too strong in 21 of 26, with the right sign in 48 of 62 changes over 0.1 eV. Whether the flat cluster of six is the lower gave the observed wetting in 50 of 59 pairs, and wrongly said 'wets' in 9 and 'does not wet' in 0, while guessing that metals alone are wetted gets 50. No nitride, silica or passivated face was among these. A search of twice the effort from another seed, on 25 random pairs of this sort, ended over 0.1 eV lower for 8 of 129 structures and as much higher for 1 (by at most 1.2 eV, or 11% of that one's binding against free atoms). It found 6 forms that the first hadn't, and missed 3. With a denser mesh (and a metal one layer thicker) or a wider sheet, the binding per atom of 12 clusters of four against free atoms moved by at most 0.09 eV (2%). Heaped less flat moved by at most 0.11 eV (10% of its mean size), but for one case whose new search missed the lowest heap, by 2.0 eV.", "doubts": ["Some of these results are doubtful; see the notes after them."], "no_result": "No connected cluster of this size survived its relaxation.", "forms_not_found": {"flat": "Of the flat structures that PBEsol followed, 4 fell apart.", "heaped": "Of the heaped structures that PBEsol followed, 3 became flat and 3 fell apart."}, "notes_on_the_results": {"doubts": ["The clean slab is magnetic in r²SCAN+rVV10, which may be an artefact, and the energies there include whatever of that magnetism the metal quenches."]}, "run_times": ["relaxations with a learned potential, and not DFT, 6 runs (97 to 98 atoms): 1 to 9 s each on one shared H100.", "search for a cluster's structures on the learned potential PET-MAD-S v1.6.0, 2 runs (97 to 98 atoms): 188 to 671 s each on 8 vCPUs (AMD EPYC, Intel Xeon).", "search for a cluster's structures on the learned potential PET-OMat-S v1.0.0, 2 runs (97 to 98 atoms): 109 to 257 s each on 8 vCPUs (Intel Xeon).", "PBEsol points of a first look at a cluster (first steps chosen on PET-OMat-S v1.0.0, corrected to them), in the DFT code, 7 runs (97 to 98 atoms): 96 to 539 s each on 8 vCPUs (AMD EPYC, Intel Xeon).", "PBEsol points of a first look at a cluster (first steps chosen on PET-MAD-S v1.6.0, corrected to them), in the DFT code, 3 runs (97 to 98 atoms): 113 to 358 s each on 8 vCPUs (AMD EPYC, Intel Xeon).", "PBEsol points that relax a cluster (first steps chosen on PET-OMat-S v1.0.0, corrected to them), in the DFT code, 5 runs (98 atoms): 424 to 1,211 s each on 8 vCPUs (AMD EPYC 9755, Intel Xeon).", "PBEsol points that relax a cluster (first steps chosen on PET-MAD-S v1.6.0, corrected to them), in the DFT code (98 atoms): 846 s on 8 vCPUs (AMD EPYC 9755).", "PBEsol points that relax a cluster, with the search for lower states (first steps chosen on PET-OMat-S v1.0.0, corrected to them), in the DFT code, 2 runs (97 to 98 atoms): 373 to 858 s each on 32 vCPUs (AMD EPYC, Intel Xeon).", "r²SCAN+rVV10 relaxation of a clean slab (96 atoms): 3,989 s on 16 vCPUs (AMD EPYC).", "PBEsol relaxation of a clean slab, 2 runs (96 atoms): 215 to 788 s each on 16 vCPUs (AMD EPYC).", "test of whether clusters break a slab's bonds, on the learned potential PET-MAD-S v1.6.0 (100 atoms): 125 s on 4 vCPUs (Intel Xeon).", "test of whether clusters break a slab's bonds, on the learned potential PET-OMat-S v1.0.0 (100 atoms): 119 s on 4 vCPUs (AMD EPYC).", "drawing of a cluster's random starts, 14 runs (97 to 102 atoms): 3 to 5 s each on 4 vCPUs (AMD EPYC, Intel Xeon).", "PBEsol points of a first look at a cluster, in the DFT code (97 atoms): 174 s on 8 vCPUs (AMD EPYC 9755).", "r²SCAN+rVV10 points that relax a cluster, with the search for lower states (first steps chosen on PET-OMat-S v1.0.0, corrected to them), in the DFT code (97 atoms): 2,719 s on 32 vCPUs (AMD EPYC 9755).", "RPBE relaxation of a clean slab, 2 runs (96 atoms): 201 to 962 s each on 16 vCPUs (AMD EPYC).", "RPBE points that relax a cluster, with the search for lower states (first steps chosen on PET-OMat-S v1.0.0, corrected to them), in the DFT code (97 atoms): 902 s on 32 vCPUs (AMD EPYC 9755).", "PBEsol single point of a clean slab, with the search for lower states, in the DFT code (96 atoms): 452 s on 16 vCPUs (AMD EPYC).", "PBEsol states of a free atom in the DFT code (1 atoms): 16 s on 8 vCPUs (AMD EPYC).", "single point of the clean slab, with no result as it ran out of memory: 1,421 s on 16 vCPUs (AMD EPYC).", "r²SCAN+rVV10 single point of a clean slab, with the search for lower states, in the DFT code (96 atoms): 1,662 s on 32 vCPUs (AMD EPYC).", "r²SCAN+rVV10 states of a free atom in the DFT code (1 atoms): 66 s on 8 vCPUs (AMD EPYC).", "RPBE single point of a clean slab, with the search for lower states, in the DFT code (96 atoms): 807 s on 16 vCPUs (AMD EPYC).", "RPBE states of a free atom in the DFT code (1 atoms): 24 s on 8 vCPUs (AMD EPYC)."]}